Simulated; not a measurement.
{"formula": "PbHfCl6", "space_group": "P-31c", "property": "orbital make-up of the electronic states", "method": {"name": "r²SCAN+rVV10, with Löwdin's projections of the states", "program": "our DFT code", "known_error": "In our tests on 61 crystals, our DFT code and VASP agreed within 0.05 eV on a centre and 1 point on a share nine times in ten, but another choice of orbitals often changes a share by 10 to 60% of itself, and typically moves a centre by 0.1 eV, or by 0.3 for an early metal's d and 0.7 for a metal's p."}, "notes": ["Our DFT code projects the states on free atoms' orbitals, made orthogonal by Löwdin's method, and our own script averages over energy, so counts and shares are approximate.", "A shell's centre is the mean energy of the middle 80% of its filled states, over all its element's atoms, and its marks are the means around their 10% and 90% points. Its count includes its share of the bonds, so a formally empty shell has one too.", "Energies are from the valence-band top, and states are counted down to −17 eV. A shell may have gaps between its marks, so its centre is a mean and needn't be a level. Weight in a distant band can pull a mark far out, and the centre too.", "The shares of the highest filled and the lowest empty state are means over any states that are degenerate with them. Those within 0.3 eV can differ, since a flatter band nearby can outweigh that state.", "The rest of the states lies in shells that aren't named, such as most elements' outer s, or in no orbital, as between the atoms. Most metals' empty p shells aren't projected on, so their neighbours' counts and shares take in part of that weight.", "These states are calculated without spin–orbit coupling, which would split Hf 5d and Pb 6p.", "The remaining notes are on the crystal's structure and ground state.", "The gap of a halide in r²SCAN+rVV10 is typically 25 to 35% too narrow, by our tests.", "With spin–orbit coupling a gap in r²SCAN+rVV10 is usually too narrow, so it needn't be nearer the real one than the gap without."], "values": {"filled_shells": {"Pb 6s": {"electrons_per_atom": 2.0, "centre_eV": -5.59, "lower_mark_eV": -7.3, "upper_mark_eV": -0.1}, "Pb 6p": {"electrons_per_atom": 1.2, "centre_eV": null, "lower_mark_eV": null, "upper_mark_eV": -1.3}, "Hf 5d": {"electrons_per_atom": 2.4, "centre_eV": null, "lower_mark_eV": null, "upper_mark_eV": -1.6}, "Cl 3p": {"electrons_per_atom": 5.4, "centre_eV": -1.78, "lower_mark_eV": -3.2, "upper_mark_eV": -0.6}}, "shares_within_0.3_eV_of_the_valence_band_top_percent": {"Cl 3p": 77, "Pb 6s": 18, "Hf 5d": 4, "the rest": 1}, "shares_within_0.3_eV_of_the_conduction_band_bottom_percent": {"Hf 5d": 74, "Cl 3p": 15, "Pb 6p": 6, "the rest": 5}, "shares_of_the_highest_filled_state_percent": {"Cl 3p": 77, "Pb 6s": 19, "Hf 5d": 4, "the rest": 1}, "shares_of_the_lowest_empty_state_percent": {"Hf 5d": 71, "Pb 6p": 12, "Cl 3p": 11, "the rest": 6}}, "structure": {"cell": {"a": 6.953, "c": 11.469}, "sites": [["Pb", "2a", 0, 0, 0.25], ["Hf", "2c", "1/3", "2/3", 0.25], ["Cl", "12i", 0.0456, 0.3787, 0.1255]], "relaxed_in": "r²SCAN+rVV10", "starting_structure": "a guess, made by putting other elements into another crystal's structure, and relaxing or resizing it with learned potentials"}, "ground_state": {"method": "r²SCAN+rVV10", "program": "our DFT code", "energy_above_hull_meV_per_atom": 15, "magnetic_order": "none"}, "notes_on_the_results": {"notes": ["Part of Pb 6p lies far down, among the s bands, which pull its lower mark down to −14.1 eV, and can pull its centre too, which comes out at −4.45 eV, so neither is given as a value.", "Part of Hf 5d lies far down, among the s bands, which pull its lower mark down to −14.0 eV, and can pull its centre too, which comes out at −3.88 eV, so neither is given as a value."]}, "run_times": {"this_property": ["Our DFT code, r²SCAN+rVV10 single point with density of states (16 atoms, 48 k-points, 405-point k-mesh for the density of states): 15 s on 16 vCPUs (AMD EPYC)."]}}